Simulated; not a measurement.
{"series": "Competing phases: perovskite ATiO₃ with 1 La for A and 1 Ga for Ti in 8 formula units, with its cations in a quasi-random order, stress-free", "what_changes": "A", "about": "These values are gathered from the members' own records, and the series may have further members that aren't given here. A pair of members is compared in the methods that have both. The methods disagree on it if two put it in opposite orders, each by more than any stated margin, and it's otherwise too close to tell if one is within that margin. Signs are counted likewise. A percentage is null where the mean size is within the margin. Agreement between methods doesn't show that they're right.", "quantities": [{"quantity": "its energy over the compounds into which it could split, in meV per formula unit", "methods_and_checks": ["DFT in VASP at 0 K, in small ordered cells, from structures that the learned potential PET-MAD proposed. Each functional has its own relaxations, but for HSE06, which is on the r²SCAN+rVV10 structures. For such cells it has no check against measurements. A doped cell is one arrangement in one shape of cell, either of which can decide the sign of a change."], "members": [{"member": "Ba", "r²SCAN+rVV10": 21.8, "PBEsol": 20.6, "LDA": 12.5, "HSE06": 27.4}, {"member": "Ca", "r²SCAN+rVV10": 16.3, "PBEsol": 8.0, "LDA": 13.3, "HSE06": 6.5}, {"member": "Sr", "r²SCAN+rVV10": 3.3, "PBEsol": 1.5, "LDA": -2.5, "HSE06": 7.4}], "agreement": {"margin": 1.5, "all methods": {"on_each_member's_sign": {"agree": 2, "disagree": 1}, "on_each_pair's_order": {"agree": 1, "disagree": 0, "too_close_to_tell": 2}}, "PBEsol against r²SCAN+rVV10": {"on_each_member's_sign": {"agree": 2, "disagree": 0, "too_close_to_tell": 1}, "on_each_pair's_order": {"agree": 3, "disagree": 0}, "mean_difference": -3.77, "mean_absolute_difference_as_percent_of_the_mean_size": 27.3, "mean_absolute_difference_in_changes_between_members_as_percent_of_their_mean_size": 38.4}, "LDA against r²SCAN+rVV10": {"on_each_member's_sign": {"agree": 2, "disagree": 1}, "on_each_pair's_order": {"agree": 2, "disagree": 0, "too_close_to_tell": 1}, "mean_difference": -6.03, "mean_absolute_difference_as_percent_of_the_mean_size": 43.7, "mean_absolute_difference_in_changes_between_members_as_percent_of_their_mean_size": 34.1}, "HSE06 against r²SCAN+rVV10": {"on_each_member's_sign": {"agree": 3, "disagree": 0}, "on_each_pair's_order": {"agree": 2, "disagree": 0, "too_close_to_tell": 1}, "mean_difference": -0.0333, "mean_absolute_difference_as_percent_of_the_mean_size": 47.1, "mean_absolute_difference_in_changes_between_members_as_percent_of_their_mean_size": 83.2}}}]}